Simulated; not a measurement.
{"formula": "Fr2ScTe3", "space_group": "Cmcm", "property": "orbital make-up of the electronic states", "method": {"name": "r²SCAN+rVV10, with Löwdin's projections of the states", "program": "our DFT code", "known_error": "In our tests on 61 crystals, our DFT code and VASP agreed within 0.05 eV on a centre and 1 point on a share nine times in ten, but another choice of orbitals often changes a share by 10 to 60% of itself, and typically moves a centre by 0.1 eV, or by 0.3 for an early metal's d and 0.7 for a metal's p."}, "notes": ["Our DFT code projects the states on free atoms' orbitals, made orthogonal by Löwdin's method, and our own script averages over energy, so counts and shares are approximate.", "A shell's centre is the mean energy of the middle 80% of its filled states, over all its element's atoms, and its marks are the means around their 10% and 90% points. Its count includes its share of the bonds, so a formally empty shell has one too.", "Energies are from the Fermi level, and states are counted down to −17 eV. A shell may have gaps between its marks, so its centre is a mean and needn't be a level. Weight in a distant band can pull a mark far out, and the centre too.", "Densities of states are of both spins, and are converged to about 5%, except beside narrow peaks and in dips. Those at the Fermi level are averaged over about 0.1 eV, so beside a steep edge they take in its tail.", "The empty d shell of Fr isn't projected on, though those of Ca, Sr and Ba are. So the other atoms' figures take in part of that weight, and can read up to about a fifth higher than they would beside one of those three.", "The rest of the states lies in shells that aren't named, such as most elements' outer s, or in no orbital, as between the atoms. Most metals' empty p shells aren't projected on, so their neighbours' counts and shares take in part of that weight.", "The d shell of Sc is wide enough to take in part of the neighbours' states, so its weight in the filled states and at the Fermi level can be too high.", "These states are calculated without spin–orbit coupling, which would split Te 5p.", "The remaining notes are on the crystal's structure and ground state.", "Nearly all the compounds of Fr from which the hull is built are copies of like elements' compounds, so a missing competing phase is likelier than usual."], "values": {"filled_shells": {"Sc 3d": {"electrons_per_atom": 1.7, "centre_eV": -2.07, "lower_mark_eV": null, "upper_mark_eV": -1.0}, "Te 5s": {"electrons_per_atom": 1.8, "centre_eV": -10.67, "lower_mark_eV": -11.7, "upper_mark_eV": -9.1}, "Te 5p": {"electrons_per_atom": 4.8, "centre_eV": -2.06, "lower_mark_eV": -3.8, "upper_mark_eV": -1.0}}, "states_at_the_fermi_level_per_eV_per_atom": 0.092, "mean_states_per_eV_per_atom_in_ranges_from_the_fermi_level": {"−1.5 to 0 eV": 0.54, "−0.3 to 0 eV": 0.095, "0 to 0.3 eV": 0.095, "0 to 1.5 eV": 0.15}, "shares_at_the_fermi_level_percent": {"Te 5p": 72, "Sc 3d": 22, "Te 5s": 2, "the rest": 4}, "states_at_the_fermi_level_per_eV_per_atom_of_its_element": {"Sc 3d": 0.12, "Te 5s": 0.004, "Te 5p": 0.13}}, "structure": {"cell": {"a": 14.69, "b": 10.83, "c": 6.696}, "sites": [["Fr", "8g", 0.1459, 0.1606, 0.25], ["Sc", "4c", 0, 0.5991, 0.25], ["Te", "4c", 0, 0.8488, 0.25], ["Te", "8e", 0.3575, 0, 0]], "relaxed_in": "r²SCAN+rVV10", "starting_structure": "a guess, made by putting other elements into another crystal's structure, with its cell estimated from like compounds, by learned potentials and a fit to DFT's volumes"}, "ground_state": {"method": "r²SCAN+rVV10", "program": "our DFT code", "energy_above_hull_meV_per_atom": 35, "magnetic_order": "none"}, "notes_on_the_results": {"notes": ["Part of Sc 3d lies far down, among the s bands, which pull its lower mark down to −6.7 eV, so that isn't given as a value.", "Within 1.5 eV of the Fermi level the density of states, per eV and atom and averaged over about 0.1 eV, is highest (1.45) at −1.10 eV. It stays above half of that from −2.03 to −0.93 eV, which reaches beyond those 1.5 eV. Within 1.5 eV of the Fermi level it is lowest (0.062) at +1.20 eV."]}, "run_times": {"this_property": ["Our DFT code, r²SCAN+rVV10 single point with density of states (12 atoms, 96 k-points, 640-point k-mesh for the density of states): 82 s on 16 vCPUs (Intel Xeon)."]}}